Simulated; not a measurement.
{"formula": "NaCuS4O14", "space_group": "P2_1/c", "property": "magnetic ground state among collinear orders", "method": {"name": "r²SCAN", "program": "dft", "known_error": "On insulators without a U in our tests, it told rightly whether a magnet has a net moment or is an antiferromagnet in 124 of 135, missed measured ordered moments by 0.4 μB on average, and gave an order to 9 of 22 that really have none. Its competing phases and elements may have used any of our builds. Put on one zero, their energies agreed within 0.13 meV per atom in nine of ten, but about one magnetic run in fifty ended in another state."}, "notes": ["In our tests on oxides and fluorides of Cu or Ag that is beyond divalent, the gap in r²SCAN was typically 45 to 65% narrower than HSE06's, which may itself be too wide."], "values": {"magnetic_order": "none", "kind_of_order_is_decided_in_this_method": true, "net_moment_μB_per_formula_unit": 0.0}, "structure": {"cell": {"a": 5.233, "b": 11.932, "c": 9.764, "beta": 113.7}, "sites": [["Na", "2a", 0, 0, 0], ["Cu", "2d", 0.5, 0, 0.5], ["S", "4e", 0.2758, 0.0393, 0.733], ["S", "4e", 0.372, 0.2265, 0.5823], ["O", "4e", 0.0398, 0.4959, 0.2611], ["O", "4e", 0.1997, 0.1801, 0.0115], ["O", "4e", 0.1849, 0.1623, 0.6602], ["O", "4e", 0.2856, 0.5308, 0.1064], ["O", "4e", 0.3606, 0.1446, 0.4616], ["O", "4e", 0.3552, 0.7429, 0.8059], ["O", "4e", 0.4593, 0.549, 0.6446]], "relaxed_in": "r²SCAN", "starting_structure": "a guess, made by putting other elements into another crystal's structure, and relaxing or resizing it with learned potentials"}, "ground_state": {"method": "r²SCAN", "program": "dft", "energy_above_hull_meV_per_atom": 16}, "notes_on_the_results": {"notes": ["No moments survive from a start with parallel spins."]}}